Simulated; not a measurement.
{"material": "GaN with Sr on 16.7% of the cation sites and Zr on 16.7% of the cation sites, stress-free", "wanted": "its permittivity, stiffness and piezoelectric constants", "series": ["GaN with 8 X on cation sites and 8 Zr on cation sites, in a cell of 48 formula units, stress-free: the element X changes", "GaN with 8 Sr on cation sites and 8 X on cation sites, in a cell of 48 formula units, stress-free: the element X changes", "GaN with n Sr on cation sites and n Zr on cation sites, in a cell of 48 formula units, stress-free: the number n changes"], "method": "Plane-wave PAW DFT, at 0 K, in a neutral periodic cell of 48 formula units, Ga32Sr8Zr8N48, with a smooth cutoff centred at 570 eV. Structures were searched with the learned potential PET-MAD, and relaxed on the forces of r²SCAN+rVV10. The cations are in one fixed quasi-random arrangement. The cell's a and c are relaxed, and it keeps its hexagonal shape.", "phases": {"wurtzite": {"not_found": "It had 1 of its 24 columns turn over. It ended with a mean buckling of 0.61 Å, 0 columns flat, and its atoms 0.23 Å rms sideways from their sites."}}, "run_times": ["one phase's search with PET-MAD, and its r²SCAN+rVV10 relaxations, 2 runs (96 atoms): 515 to 994 s each on 8 vCPUs (Intel Xeon)."]}